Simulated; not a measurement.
{"formula": "TeSO4", "space_group": "Ima2", "property": "dielectric response", "method": {"name": "r²SCAN perturbation theory, at 0 K", "program": "dft", "known_error": "In our tests against measurements, in r²SCAN, electronic permittivities of main-group and closed-shell compounds were typically 4% too high (65 crystals)."}, "notes": ["The indices and the reflectance, at normal incidence, hold well below the gap and above the vibrations, and the polarisability is by Clausius and Mossotti's relation. A single permittivity is a mean over directions, and the single index and the reflectance follow from the mean electronic permittivity. The principal indices are listed lowest first, and the birefringence is their spread.", "Tensors have x along a and y in the plane of a and b, and a Born tensor is that of the atom at its site's listed position, with a row for each direction of the field. An element's sites are numbered in the structure's order.", "The listed frequencies are harmonic, at Γ and transverse, with each degenerate set given once, and a negative one is imaginary. Stability away from Γ wasn't calculated.", "The values leave out spin–orbit coupling.", "The remaining notes are on the crystal's structure and ground state.", "The gap in r²SCAN is typically 20 to 30% too narrow, by our tests.", "With spin–orbit coupling a gap in r²SCAN is usually too narrow, so it needn't be nearer the real one than the gap without."], "structure": {"cell": {"a": 6.582, "b": 12.259, "c": 4.478}, "sites": [["Te", "4b", 0.25, 0.1373, 0], ["S", "4b", 0.25, 0.6253, 0.2722], ["O", "4b", 0.25, 0.2012, 0.6138], ["O", "4b", 0.25, 0.5056, 0.1798], ["O", "8c", 0.072, 0.636, 0.5011]], "relaxed_in": "r²SCAN", "starting_structure": "a guess, made by putting other elements into another crystal's structure, and relaxing or resizing it with learned potentials"}, "values": {"static_permittivity": null, "electronic_permittivity": 4.07, "ionic_permittivity": null, "refractive_index": 2.02, "principal_refractive_indices": [1.812, 2.046, 2.176], "birefringence": 0.364, "reflectance_below_the_gap": 0.114, "electronic_polarisability_Å3_per_formula_unit": 10.9, "static_permittivity_tensor": null, "electronic_permittivity_tensor": [[4.73, 0, 0], [0, 4.19, 0], [0, 0, 3.28]], "born_charges_e": [{"site": "Te", "mean": 5.61, "tensor": [[6.99, 0, 0], [0, 5.6, 0.34], [0, 1.07, 4.23]]}, {"site": "S", "mean": 3.03, "tensor": [[4.36, 0, 0], [0, 3.02, 1.81], [0, 0.38, 1.71]]}, {"site": "O1", "mean": -2.31, "tensor": [[-0.94, 0, 0], [0, -3.22, 0.97], [0, 1.41, -2.77]]}, {"site": "O2", "mean": -1.89, "tensor": [[-0.84, 0, 0], [0, -3.72, 0.47], [0, -0.06, -1.12]]}, {"site": "O3", "mean": -2.22, "tensor": [[-4.79, 0.04, 2.03], [0.92, -0.84, -0.64], [0.39, 0, -1.03]]}], "infrared_active_frequencies_cm-1": [-48, 116, 125, 130, 131, 143, 181, 201, 202, 247, 257, 305, 420, 421, 461, 483, 484, 596, 617, 638, 707, 708, 868, 916, 951, 966], "permittivity_that_each_adds": null, "other_optical_frequencies_cm-1": [51, 84, 135, 149, 289, 460, 701], "highest_polar_longitudinal_frequency_cm-1": 1009}, "ground_state": {"method": "r²SCAN", "program": "dft", "energy_above_hull_meV_per_atom": 92, "magnetic_order": "none"}, "notes_on_the_results": {"notes": ["The static permittivity is too unsure to count as a result. A vibration at Γ is imaginary, at 48i cm⁻¹, so in r²SCAN the crystal would distort, unless zero-point motion or heat holds it. The ions' response holds only at a minimum. Moving the atoms along the vibration at 48i cm⁻¹ would lower the space group to Cc. From the electrons and the real vibrations alone, the static permittivity would be 50.8 along a, 16.2 along b and 6.64 along c, with a mean of 24.5.", "The lowest optical vibration's kinetic energy is 79% O and 15% S, and the highest one's 73% O and 27% S.", "By site, the lowest vibration's kinetic energy is 69% O3 and 15% S."]}, "run_times": {"this_property": ["r²SCAN DFPT Γ-point phonons, permittivity and Born charges with their ground state (12 atoms, 48 k-points, 324-point k-mesh for the density and further k-points of its own for the field's response): 50 s on 16 vCPUs (AMD EPYC)."]}}